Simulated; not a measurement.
{"material": "I4₁/amd SrCu₂O₂(100) on R3m MoS₂(0001)", "family": "junctions of semiconductors and insulators", "design": {"substrate": "MoS2 R3m", "film": "SrCu2O2", "fit": 1}, "method": "One abrupt interface between two stoichiometric slabs in vacuum, at 0 K, with the film strained to the substrate. Indices are on the axes of each space group's standard setting. Each crystal was relaxed beforehand in r²SCAN+rVV10 in VASP. The learned potential PET-MAD ranked its faces and endings, and with D3 chose the arrangement, and but for magnetic metals and some other magnets set the film's thinning and inner displacements and each slab's far face, which DFT holds as they are. r²SCAN+rVV10 in our DFT code (PAW, 480 eV, dipole correction) relaxed up to 6 Å on each side of the interface, and the same atoms of each slab alone, for up to three pairs of endings. The values are those of the pair with the highest work of separation less the cost of its two cuts, which is the potential's less what the bare slabs gain in DFT. Band edges are those of the unstrained bulk crystals in HSE06, plus any spin–orbit shift from r²SCAN in VASP, lined up by the atoms' potentials in each slab's middle, and followed to the interface along any field there.", "check_against_measurements": {"summary": "The valence offsets were compared with published measurements on 103 pairs, whatever face was measured, and the conduction offsets on 40, many of them derived from measured gaps. They were 0.91 and 0.93 eV off (root mean square). Half of the valence offsets were within 0.38 eV, but 19 missed by over 1 eV, and the worst by 3.9 eV. Sorted afterwards, those with a face that is said to be made neutral by a partly filled plane, or with a warning of a field, did no better than predicting no change, and those with a gap of over 6 eV were about 1.2 eV off. The work and the dipole are unchecked. About a fifth of the library was added after this comparison: most of its magnets, ordered alloys and semimetals, every crystal of over 24 atoms, and those with Pr, Nd or a noble gas.", "properties": {"valence offset": {"bar": "missed, with a mean error in a change of 0.92 eV, against a bar of 0.35 and 1.76 for predicting no change", "least_change_taken_as_resolved": "0.95 eV"}, "conduction offset": {"bar": "missed, with a mean error in a change of 0.70 eV, against a bar of 0.35 and 1.42 for predicting no change", "least_change_taken_as_resolved": "0.95 eV"}}}, "known_limit": "Our DFT code often warns that a k-mesh, which is shifted off Γ, lacks the crystal's symmetry. For 107 bulk crystals with that warning, the HSE06 gaps were within 0.1 eV of VASP's. Its effect on the slabs is untested.", "warnings": ["Nothing tests how far the two crystals would react in time, or whether this interface could be grown. Other faces, endings or oxygen contents can give very different values."], "caution": "Some of these results are doubtful; see the notes after them.", "substrate": {"formula": "MoS2", "space_group": "R3m", "lattice_lengths_A": [3.178, 3.178, 18.608], "face": "(0001)", "cells_in_the_ending": 1, "outer_planes_before_relaxing": "S, Mo at 1.6 Å", "on_the_relaxed_bare_face": "each element's outermost atom lies at a depth of 0.0 Å for S and 1.6 Å for Mo", "hse06_gap_eV": 1.41, "r2scan_rvv10_gap_without_spin_orbit_coupling_eV": 1.02, "spin_orbit_coupling_included": true, "bare_ionisation_energy_eV": 5.74, "bare_electron_affinity_eV": 4.33}, "film": {"formula": "SrCu2O2", "space_group": "I4_1/amd", "lattice_lengths_A": [5.418, 5.418, 9.833], "face": "(100)", "cells_in_the_ending": 1, "outer_planes_before_relaxing": "Cu, Sr₂Cu₂O₄ at 1.4 Å, Cu₂ at 2.7 Å (the cut goes through a plane of Cu₂, and leaves it partly filled, with Cu)", "on_the_relaxed_bare_face": "each element's outermost atom lies at a depth of 0.0 Å for Cu, 0.4 Å for O and 0.6 Å for Sr", "note": "The lattice lengths are the unstrained crystal's, and the bare levels the strained film's.", "hse06_gap_eV": 3.09, "r2scan_rvv10_gap_without_spin_orbit_coupling_eV": 2.03, "spin_orbit_coupling_included": true, "bare_ionisation_energy_eV": 4.81, "bare_electron_affinity_eV": 1.71}, "fit": "1 cell of SrCu₂O₂(100) on 6 of MoS₂(0001), with [010] along [10-10], in 52.5 Å² and 142 atoms; the film is strained by +1.6% and −3.0% in the plane and +1.9% along its normal", "values": {"valence_offset_eV": 0.22, "conduction_offset_eV": 1.9, "work_of_separation_J_per_m2": 0.68, "shortest_distance_across_A": 2.2, "interface_dipole_eV": -0.71, "alignment": "staggered (type II), with the lower conduction edge in MoS₂ and the higher valence edge in SrCu₂O₂"}, "standard_errors": {}, "definitions": {"valence_offset_eV": "The film's valence edge less the substrate's.", "conduction_offset_eV": "The film's conduction edge less the substrate's.", "work_of_separation_J_per_m2": "The energy to part the interface into two relaxed slabs, with the film still strained.", "shortest_distance_across_A": "The shortest distance between an atom of the substrate and one of the film.", "interface_dipole_eV": "How far joining raises the film's levels against the substrate's, from where a common vacuum level puts them."}, "search": ["the learned potential PET-MAD, with D3's dispersion, relaxed 32 placings, and has a work of separation of 0.88 J/m² for this one", "MoS₂ ends, before relaxing and in one cell of its face, in S, Mo at 1.6 Å", "SrCu₂O₂ ends, before relaxing and in one cell of its face, in Cu, Sr₂Cu₂O₄ at 1.4 Å, Cu₂ at 2.7 Å (the cut goes through a plane of Cu₂, and leaves it partly filled, with Cu)"], "other_endings": [], "bonding": "shortest distance across 2.20 Å (Cu–S, the film's atom first); contacts within 1.17 times their covalent radii and 0.7 Å of both atoms' shortest: Cu–S 1.9 per nm² at 2.20 Å, Sr–S 7.6 per nm² at 3.20–3.45 Å", "structure": {"cell_A": [[0.0, 5.504, 0.0], [-9.533, 0.0, 0.0], [0.0, 0.0, 56.0]], "symbols": "S Mo S S Mo S S Mo S S Mo S S Mo S S Mo S S Mo S S Mo S S Mo S S Mo S S Mo S S Mo S S Mo S S Mo S S Mo S S Mo S S Mo S S Mo S S Mo S S Mo S S Mo S S Mo S S Mo S S Mo S Cu Sr Sr Cu Cu O O O O Cu Cu Sr Sr Cu Cu O O O O Cu Cu Sr Sr Cu Cu O O O O Cu Cu Sr Sr Cu Cu O O O O Cu Cu Sr Sr Cu Cu O O O O Cu Cu Sr Sr Cu Cu O O O O Cu Cu Sr Sr Cu Cu O O O O Cu", "substrate_atoms": 72, "positions_from_the_learned_potential_A": [[-4.77, 0.93, 7.12], [-4.77, 2.76, 8.67], [-4.77, 0.93, 10.22], [-6.36, 0.0, 13.26], [-6.36, 1.83, 14.81], [-6.36, 0.0, 16.37], [-6.36, 1.83, 19.46], [-4.77, 0.92, 21.02], [-6.36, 1.83, 22.57], [-4.74, 0.93, 25.58], [-4.74, 2.76, 27.14], [-4.76, 0.93, 28.69], [-6.36, 3.68, 7.12], [-6.36, 0.01, 8.67], [-6.36, 3.68, 10.22], [-7.94, 2.75, 13.26], [-7.94, 4.59, 14.81], [-7.94, 2.75, 16.37], [-7.94, 4.59, 19.46], [-6.36, 3.67, 21.02], [-7.94, 4.59, 22.57], [-6.33, 3.67, 25.58], [-6.33, 0.01, 27.13], [-6.33, 3.67, 28.69], [-1.59, 0.93, 7.12], [-1.59, 2.76, 8.67], [-1.59, 0.93, 10.22], [-3.18, 0.0, 13.26], [-3.18, 1.83, 14.81], [-3.18, 0.0, 16.37], [-3.18, 1.83, 19.46], [-1.59, 0.92, 21.02], [-3.18, 1.83, 22.57], [-1.58, 0.94, 25.6], [-1.59, 2.79, 27.14], [-1.56, 0.96, 28.7], [-3.18, 3.68, 7.12], [-3.18, 0.01, 8.67], [-3.18, 3.68, 10.22], [-4.77, 2.75, 13.26], [-4.77, 4.59, 14.81], [-4.77, 2.75, 16.37], [-4.77, 4.59, 19.46], [-3.18, 3.67, 21.02], [-4.77, 4.59, 22.57], [-3.16, 3.69, 25.58], [-3.17, 0.01, 27.16], [-3.17, 3.69, 28.7], [-7.95, 0.93, 7.12], [-7.95, 2.76, 8.67], [-7.95, 0.93, 10.22], [-0.0, 0.0, 13.26], [-0.0, 1.83, 14.81], [-9.53, 0.0, 16.37], [-0.0, 1.83, 19.46], [-7.94, 0.92, 21.02], [-9.53, 1.83, 22.57], [-7.93, 0.92, 25.57], [-7.92, 2.76, 27.13], [-7.91, 0.92, 28.68], [-0.0, 3.68, 7.12], [-0.0, 0.01, 8.67], [-0.0, 3.68, 10.22], [-1.59, 2.75, 13.26], [-1.59, 4.59, 14.81], [-1.59, 2.75, 16.37], [-1.59, 4.59, 19.46], [-0.0, 3.67, 21.02], [-1.59, 4.59, 22.57], [-9.52, 3.69, 25.58], [-9.51, 0.02, 27.13], [-9.51, 3.7, 28.68], [-1.15, 1.87, 48.88], [-8.91, 4.63, 48.26], [-6.45, 1.91, 48.3], [-2.99, 3.26, 48.26], [-2.98, 0.47, 48.26], [-8.88, 1.86, 48.41], [-6.58, 4.57, 48.31], [-1.79, 4.62, 48.07], [-4.12, 1.86, 48.06], [-5.37, 4.63, 46.99], [-0.16, 1.88, 46.7], [-4.05, 1.88, 45.53], [-1.72, 4.63, 45.5], [-7.65, 0.51, 45.54], [-7.65, 3.26, 45.55], [-4.14, 4.67, 45.61], [-1.61, 1.86, 45.52], [-6.45, 1.88, 45.49], [-8.85, 4.64, 45.55], [-0.49, 1.9, 44.11], [-5.27, 4.63, 44.19], [-8.8, 4.64, 42.76], [-6.42, 1.89, 42.76], [-2.84, 3.27, 42.76], [-2.83, 0.51, 42.76], [-8.81, 1.97, 42.76], [-6.41, 4.56, 42.76], [-1.65, 4.64, 42.76], [-4.03, 1.88, 42.76], [-5.22, 4.64, 41.38], [-0.46, 1.89, 41.38], [-4.03, 1.89, 40.0], [-1.65, 4.64, 40.0], [-7.61, 0.51, 40.0], [-7.6, 3.27, 40.0], [-4.04, 4.72, 40.0], [-1.64, 1.81, 40.0], [-6.41, 1.89, 40.0], [-8.8, 4.64, 40.0], [-0.46, 1.89, 38.62], [-5.22, 4.64, 38.62], [-8.8, 4.64, 37.24], [-6.42, 1.89, 37.24], [-2.84, 3.27, 37.24], [-2.83, 0.51, 37.24], [-8.81, 1.97, 37.24], [-6.41, 4.56, 37.24], [-1.65, 4.64, 37.24], [-4.03, 1.88, 37.24], [-5.24, 4.61, 35.85], [-0.46, 1.89, 35.87], [-4.07, 1.88, 34.45], [-1.68, 4.64, 34.48], [-7.63, 0.48, 34.47], [-7.64, 3.23, 34.48], [-4.1, 4.59, 34.45], [-1.63, 1.83, 34.51], [-6.45, 1.86, 34.59], [-8.82, 4.61, 34.56], [-0.4, 1.89, 33.15], [-5.34, 4.67, 33.1], [-8.85, 4.58, 31.61], [-6.36, 1.8, 31.51], [-2.81, 3.21, 31.75], [-2.86, 0.5, 31.79], [-8.88, 1.96, 31.67], [-6.54, 4.83, 31.81], [-1.69, 4.62, 31.99], [-4.03, 1.88, 31.97], [-0.95, 1.72, 30.67]], "relaxed_positions_A": [[-4.77, 0.93, 7.12], [-4.77, 2.76, 8.67], [-4.77, 0.93, 10.22], [-6.36, 0.0, 13.26], [-6.36, 1.83, 14.81], [-6.36, 0.0, 16.37], [-6.36, 1.83, 19.46], [-4.77, 0.92, 21.02], [-6.36, 1.83, 22.57], [-4.72, 0.94, 25.64], [-4.73, 2.78, 27.19], [-4.74, 0.94, 28.75], [-6.36, 3.68, 7.12], [-6.36, 0.01, 8.67], [-6.36, 3.68, 10.22], [-7.94, 2.75, 13.26], [-7.94, 4.59, 14.81], [-7.94, 2.75, 16.37], [-7.94, 4.59, 19.46], [-6.36, 3.67, 21.02], [-7.94, 4.59, 22.57], [-6.31, 3.69, 25.62], [-6.31, 0.01, 27.18], [-6.32, 3.69, 28.74], [-1.59, 0.93, 7.12], [-1.59, 2.76, 8.67], [-1.59, 0.93, 10.22], [-3.18, 0.0, 13.26], [-3.18, 1.83, 14.81], [-3.18, 0.0, 16.37], [-3.18, 1.83, 19.46], [-1.59, 0.92, 21.02], [-3.18, 1.83, 22.57], [-1.56, 0.95, 25.65], [-1.57, 2.8, 27.19], [-1.53, 0.98, 28.77], [-3.18, 3.68, 7.12], [-3.18, 0.01, 8.67], [-3.18, 3.68, 10.22], [-4.77, 2.75, 13.26], [-4.77, 4.59, 14.81], [-4.77, 2.75, 16.37], [-4.77, 4.59, 19.46], [-3.18, 3.67, 21.02], [-4.77, 4.59, 22.57], [-3.15, 3.71, 25.64], [-3.14, 0.03, 27.21], [-3.15, 3.7, 28.76], [-7.95, 0.93, 7.12], [-7.95, 2.76, 8.67], [-7.95, 0.93, 10.22], [0.0, 0.0, 13.26], [0.0, 1.83, 14.81], [-9.53, 0.0, 16.37], [0.0, 1.83, 19.46], [-7.94, 0.92, 21.02], [-9.53, 1.83, 22.57], [-7.9, 0.94, 25.62], [-7.9, 2.78, 27.17], [-7.89, 0.94, 28.73], [-0.0, 3.68, 7.12], [-0.0, 0.01, 8.67], [-0.0, 3.68, 10.22], [-1.59, 2.75, 13.26], [-1.59, 4.59, 14.81], [-1.59, 2.75, 16.37], [-1.59, 4.59, 19.46], [0.0, 3.67, 21.02], [-1.59, 4.59, 22.57], [-9.5, 3.7, 25.63], [-9.49, 0.04, 27.18], [-9.49, 3.7, 28.73], [-1.16, 1.85, 48.86], [-8.92, 4.62, 48.23], [-6.46, 1.89, 48.28], [-3.0, 3.24, 48.23], [-2.99, 0.45, 48.23], [-8.89, 1.84, 48.38], [-6.59, 4.55, 48.29], [-1.8, 4.6, 48.05], [-4.13, 1.84, 48.04], [-5.38, 4.61, 46.96], [-0.17, 1.86, 46.67], [-4.06, 1.86, 45.51], [-1.73, 4.61, 45.48], [-7.66, 0.49, 45.52], [-7.66, 3.24, 45.52], [-4.15, 4.65, 45.59], [-1.62, 1.84, 45.5], [-6.46, 1.86, 45.46], [-8.86, 4.62, 45.52], [-0.5, 1.88, 44.08], [-5.28, 4.61, 44.17], [-8.81, 4.62, 42.74], [-6.43, 1.87, 42.74], [-2.85, 3.25, 42.74], [-2.85, 0.49, 42.74], [-8.82, 1.95, 42.74], [-6.42, 4.54, 42.74], [-1.66, 4.62, 42.74], [-4.04, 1.86, 42.74], [-5.23, 4.62, 41.36], [-0.47, 1.87, 41.36], [-4.04, 1.87, 39.98], [-1.66, 4.62, 39.98], [-7.62, 0.49, 39.98], [-7.61, 3.25, 39.98], [-4.05, 4.7, 39.98], [-1.65, 1.79, 39.98], [-6.42, 1.87, 39.98], [-8.81, 4.62, 39.98], [-0.47, 1.87, 38.6], [-5.23, 4.62, 38.6], [-8.81, 4.62, 37.22], [-6.43, 1.87, 37.22], [-2.85, 3.25, 37.22], [-2.85, 0.49, 37.22], [-8.82, 1.95, 37.22], [-6.42, 4.54, 37.22], [-1.66, 4.62, 37.22], [-4.04, 1.86, 37.22], [-5.27, 4.59, 35.8], [-0.48, 1.88, 35.86], [-4.07, 1.88, 34.48], [-1.71, 4.62, 34.5], [-7.65, 0.48, 34.44], [-7.65, 3.22, 34.44], [-4.11, 4.58, 34.4], [-1.64, 1.83, 34.47], [-6.46, 1.85, 34.5], [-8.85, 4.6, 34.43], [-0.33, 1.87, 33.19], [-5.34, 4.65, 33.03], [-8.86, 4.56, 31.75], [-6.4, 1.8, 31.62], [-2.85, 3.21, 31.7], [-2.94, 0.47, 31.77], [-8.88, 1.91, 31.64], [-6.54, 4.78, 31.71], [-1.73, 4.63, 31.91], [-4.05, 1.88, 31.94], [-1.03, 1.67, 30.79]], "largest_force_eV_per_A": 0.059}, "notes_on_the_results": {"warnings": ["SrCu₂O₂'s bare levels, and so the dipole, are those of its partly filled plane, and may be far from a real surface's. So may the line-up, where the crystals hardly bond."]}, "run_times": ["structure search with the learned potential PET-MAD and D3 (142 atoms): 191 s on 16 vCPUs (AMD EPYC).", "r²SCAN+rVV10 potentials and edges of a bulk crystal in our DFT code, 2 runs (3 to 10 atoms): 8 to 9 s each on 16 vCPUs (AMD EPYC, Intel Xeon).", "HSE06 band edges of a bulk crystal in our DFT code, 2 runs (3 to 10 atoms): 11 to 17 s each on 16 vCPUs (AMD EPYC).", "r²SCAN+rVV10 relaxation of a slab in our DFT code, 3 runs (70 to 142 atoms): 43 to 722 s each on 16 vCPUs (Intel Xeon).", "r²SCAN+rVV10 single point of a slab in our DFT code, 3 runs (70 to 142 atoms): 30 to 255 s each on 16 vCPUs (Intel Xeon)."]}